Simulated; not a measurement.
{"formula": "Y2ScSbO7", "space_group": "Imma", "property": "band gap", "method": {"name": "HSE06, without phonons or spin–orbit coupling, but for the values that name the coupling", "program": "dft"}, "notes": ["The change that spin–orbit coupling makes to the gap is from HSE06 made self-consistent with it.", "Coordinates of k are in the reciprocal axes of the conventional cell."], "values": {"band_gap_eV": 4.74, "gap_type": "indirect", "valence_top_at": "zone-boundary point k = (0, 0, 1)", "conduction_bottom_at": "Γ", "least_direct_gap_eV": 4.92, "least_direct_gap_at": "Γ", "band_gap_with_spin_orbit_eV": 4.74, "least_direct_gap_with_spin_orbit_eV": 4.93}, "structure": {"cell": {"a": 7.274, "b": 7.374, "c": 10.327}, "sites": [["Y", "4a", 0, 0, 0], ["Y", "4c", 0.25, 0.25, 0.25], ["Sc", "4d", 0.25, 0.25, 0.75], ["Sb", "4b", 0, 0, 0.5], ["O", "4e", 0, 0.25, 0.1293], ["O", "4e", 0, 0.25, 0.4281], ["O", "4e", 0, 0.25, 0.8495], ["O", "16j", 0.2006, 0.0291, 0.6255]], "relaxed_in": "r²SCAN", "starting_structure": "a guess, made by putting other elements into another crystal's structure, and relaxing or resizing it with learned potentials"}, "ground_state": {"method": "r²SCAN", "program": "dft", "energy_above_hull_meV_per_atom": 0, "band_gap_eV": 3.68, "band_gap_with_spin_orbit_eV": 3.68, "magnetic_order": "none"}, "notes_on_the_results": {"on_the_method": {"known_error": "In our tests on crystals other than halides to which it gave 4 to 6 eV, HSE06 missed 14 measured band gaps by 0.4 eV on average, nearly always too narrow, and 28 edges of absorption by as much, either way."}}, "run_times": {"this_property": ["HSE06 single point with band energies (22 atoms, 3×3×3 k-mesh, bands at 5 k-points): 24 s on 16 vCPUs (AMD EPYC).", "HSE06 single point (22 atoms, 16 k-points): 11 s on 16 vCPUs (AMD EPYC).", "HSE06+SOC single point (22 atoms, 16 k-points): 72 s on 16 vCPUs (AMD EPYC).", "Together these used 29 vCPU-minutes."]}}